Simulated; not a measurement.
{"material": "P6₃/mmc MoS₂(0001) on R3c BiAlO₃(11-20)", "family": "junctions of semiconductors and insulators", "design": {"substrate": "BiAlO3", "film": "MoS2", "fit": 1}, "method": "One abrupt interface between two stoichiometric slabs in vacuum, at 0 K, with the film strained to the substrate. Indices are on the axes of each space group's standard setting. Each crystal was relaxed beforehand in r²SCAN+rVV10 in VASP. The learned potential PET-MAD ranked its faces and endings, and with D3 chose the arrangement, and but for magnetic metals and some other magnets set the film's thinning and inner displacements and each slab's far face, which DFT holds as they are. r²SCAN+rVV10 in our DFT code (PAW, 480 eV, dipole correction) relaxed up to 6 Å on each side of the interface, and the same atoms of each slab alone, for up to three pairs of endings. The values are those of the pair with the highest work of separation less the cost of its two cuts, which is the potential's less what the bare slabs gain in DFT. That pair's bare substrate is then looked up in a table, made once beforehand, of the slabs that this library's calculations relaxed for the same cut of that face. The lowest in the same cell and on the same k-mesh is taken, unless one on another mesh, or in a smaller cell that tiles this one, is clearly lower. Any with more paired anions is passed over. The table's slab is run as it stands, in this cell and on this k-mesh, and here it's 0.26 J/m² lower than the search's own. So the work of separation, the substrate's bare levels and the dipole are that slab's. The bare film is the search's own, and may not be its lowest. The film is then joined to that slab again, as it is wherever under 0.5 J/m² of work is left. On that build the new cell ends 0.19 J/m² below the first, so it's reported, and its positions from the learned potential are that placing's. The single points of both bare slabs are then that build's too, as are the bulk runs that line the slabs up. HSE06's edges are from an earlier build, and keep the places that they have there against the middle of r²SCAN+rVV10's gap. Band edges are those of the unstrained bulk crystals in HSE06, plus any spin–orbit shift, lined up by the atoms' potentials in each slab's middle, and followed to the interface along any field there. The spin–orbit shifts of BiAlO₃ are HSE06's own, on that build. They're how far the whole zone's edges move, against the mean potential, when the coupling is turned on. The spin–orbit shifts of MoS₂ are from r²SCAN in VASP.", "check_against_measurements": {"summary": "The valence offsets were compared with published measurements on 103 pairs, whatever face was measured, and the conduction offsets on 40, many of them derived from measured gaps. They were 0.91 and 0.93 eV off (root mean square). Half of the valence offsets were within 0.38 eV, but 19 missed by over 1 eV, and the worst by 3.9 eV. Sorted afterwards, those with a face that is said to be made neutral by a partly filled plane, or with a warning of a field, did no better than predicting no change, and those with a gap of over 6 eV were about 1.2 eV off. The work and the dipole are unchecked. About a fifth of the library was added after this comparison: most of its magnets, ordered alloys and semimetals, every crystal of over 24 atoms, and those with Pr, Nd or a noble gas.", "properties": {"valence offset": {"bar": "missed, with a mean error in a change of 0.92 eV, against a bar of 0.35 and 1.76 for predicting no change", "least_change_taken_as_resolved": "0.95 eV"}, "conduction offset": {"bar": "missed, with a mean error in a change of 0.70 eV, against a bar of 0.35 and 1.42 for predicting no change", "least_change_taken_as_resolved": "0.95 eV"}}}, "known_limit": "Our DFT code often warns that a k-mesh, which is shifted off Γ, lacks the crystal's symmetry. For 107 bulk crystals with that warning, the HSE06 gaps were within 0.1 eV of VASP's. Its effect on the slabs is untested.", "warnings": ["Nothing tests how far the two crystals would react in time, or whether this interface could be grown. Other faces, endings or oxygen contents can give very different values."], "caution": "Some of these results are doubtful; see the notes after them.", "substrate": {"formula": "BiAlO3", "space_group": "R3c", "lattice_lengths_A": [5.351, 5.351, 13.242], "face": "(11-20)", "cells_in_the_ending": 1, "outer_planes_before_relaxing": "O₂, Bi₂Al₂O at 1.4 Å, O at 1.6 Å, O₄ at 2.7 Å (the cut goes through a plane of O₄, and leaves it partly filled, with O₂)", "on_the_relaxed_bare_face": "each element's outermost atom lies at a depth of 0.0 Å for Bi, 0.3 Å for O and 1.4 Å for Al", "hse06_gap_eV": 3.56, "r2scan_rvv10_gap_without_spin_orbit_coupling_eV": 3.32, "spin_orbit_coupling_included": true, "bare_ionisation_energy_eV": 6.08, "bare_electron_affinity_eV": 2.53}, "film": {"formula": "MoS2", "space_group": "P6_3/mmc", "lattice_lengths_A": [3.175, 3.175, 12.402], "face": "(0001)", "cells_in_the_ending": 1, "outer_planes_before_relaxing": "S, Mo at 1.6 Å", "on_the_relaxed_bare_face": "each element's outermost atom lies at a depth of 0.0 Å for S and 1.6 Å for Mo", "note": "The lattice lengths are the unstrained crystal's, and the bare levels the strained film's.", "hse06_gap_eV": 1.45, "r2scan_rvv10_gap_without_spin_orbit_coupling_eV": 1.01, "spin_orbit_coupling_included": true, "bare_ionisation_energy_eV": 5.57, "bare_electron_affinity_eV": 4.12}, "fit": "10 cells of MoS₂(0001) on 2 of BiAlO₃(11-20), with [1-100] along [1-10-1], in 81.8 Å² and 260 atoms; the film is strained by −1.9% and −4.4% in the plane and +2.1% along its normal", "values": {"valence_offset_eV": 0.57, "conduction_offset_eV": -1.54, "work_of_separation_J_per_m2": 0.28, "shortest_distance_across_A": 3.26, "interface_dipole_eV": 0.06, "alignment": "straddling (type I), with the lower conduction edge in MoS₂ and the higher valence edge in MoS₂"}, "standard_errors": {}, "definitions": {"valence_offset_eV": "The film's valence edge less the substrate's.", "conduction_offset_eV": "The film's conduction edge less the substrate's.", "work_of_separation_J_per_m2": "The energy to part the interface into two relaxed slabs, with the film still strained.", "shortest_distance_across_A": "The shortest distance between an atom of the substrate and one of the film.", "interface_dipole_eV": "How far joining raises the film's levels against the substrate's, from where a common vacuum level puts them."}, "search": ["the learned potential PET-MAD, with D3's dispersion, relaxed 48 placings of 3 pairs of endings, and has a work of separation of 0.40 J/m² for the first joined cell, against its own bare slabs", "BiAlO₃ ends, before relaxing and in one cell of its face, in O₂, Bi₂Al₂O at 1.4 Å, O at 1.6 Å, O₄ at 2.7 Å (the cut goes through a plane of O₄, and leaves it partly filled, with O₂)", "MoS₂ ends, before relaxing and in one cell of its face, in S, Mo at 1.6 Å"], "other_endings": ["with BiAlO₃ ending in O₂, Bi₂Al₂O at 1.4 Å, O at 1.7 Å, O₄ at 2.8 Å (the cut goes through a plane of O₄, and leaves it partly filled, with O₂), the search's own cells rank 0.04 J/m² behind in the same DFT, and that pair was taken no further", "with BiAlO₃ ending in O₂, Bi₂Al₂O at 1.2 Å, O at 1.5 Å, O₄ at 2.6 Å (the cut goes through a plane of O₄, and leaves it partly filled, with O₂), the search's own cells rank 0.10 J/m² behind in the same DFT, and that pair was taken no further"], "bonding": "shortest distance across 3.26 Å (S–Bi, the film's atom first); contacts within 1.17 times their covalent radii and 0.7 Å of both atoms' shortest: none", "structure": {"cell_A": [[5.388, 0.0, 0.0], [0.146, 15.187, 0.0], [0.0, 0.0, 57.6]], "symbols": "O O O Bi Bi Al Al O O O O O O Bi Bi Al Al O O O O O O Bi Bi Al Al O O O O O O Bi Bi Al Al O O O O O O Bi Bi Al Al O O O O O O Bi Bi Al Al O O O O O O Bi Bi Al Al O O O O O O Bi Bi Al Al O O O O O O Bi Bi Al Al O O O O O O Bi Bi Al Al O O O O O O Bi Bi Al Al O O O O O O Bi Bi Al Al O O O O O O Bi Bi Al Al O O O O O O Bi Bi Al Al O O O S Mo S S Mo S S Mo S S Mo S S Mo S S Mo S S Mo S S Mo S S Mo S S Mo S S Mo S S Mo S S Mo S S Mo S S Mo S S Mo S S Mo S S Mo S S Mo S S Mo S S Mo S S Mo S S Mo S S Mo S S Mo S S Mo S S Mo S S Mo S S Mo S S Mo S S Mo S S Mo S S Mo S S Mo S S Mo S S Mo S S Mo S S Mo S S Mo S S Mo S", "substrate_atoms": 140, "positions_from_the_learned_potential_A": [[4.18, 2.32, 6.85], [4.41, 5.78, 7.01], [3.05, 0.22, 7.91], [5.23, 0.1, 7.92], [5.24, 3.9, 7.75], [3.13, 5.96, 8.35], [3.12, 2.04, 8.31], [3.18, 4.07, 8.46], [4.57, 1.87, 9.39], [1.67, 6.19, 9.37], [4.43, 6.3, 9.58], [1.84, 2.04, 9.57], [0.49, 4.06, 10.58], [2.72, 3.9, 10.88], [2.72, 0.14, 10.88], [0.31, 2.13, 10.79], [0.37, 5.93, 10.79], [0.5, 0.27, 11.12], [1.93, 5.84, 12.0], [4.39, 2.37, 12.11], [1.7, 2.36, 12.2], [4.62, 5.86, 12.31], [3.15, 0.26, 13.28], [0.06, 0.04, 13.49], [0.1, 3.84, 13.49], [3.06, 5.91, 13.49], [3.02, 2.12, 13.49], [3.19, 4.06, 13.71], [4.58, 2.07, 14.68], [1.71, 6.17, 14.77], [4.41, 6.17, 14.9], [1.89, 2.07, 14.98], [0.5, 4.06, 15.96], [2.79, 3.84, 16.17], [2.76, 0.04, 16.17], [0.33, 2.12, 16.17], [0.37, 5.91, 16.17], [0.46, 0.26, 16.38], [1.92, 5.86, 17.36], [4.37, 2.37, 17.44], [1.68, 2.37, 17.57], [4.62, 5.86, 17.66], [3.15, 0.26, 18.63], [0.06, 0.04, 18.85], [0.1, 3.84, 18.85], [3.06, 5.91, 18.85], [3.02, 2.12, 18.85], [3.19, 4.06, 19.06], [4.6, 2.06, 19.88], [1.82, 6.0, 20.26], [4.51, 6.13, 20.2], [1.89, 2.17, 20.39], [0.49, 3.99, 21.46], [2.72, 4.02, 21.36], [2.8, 0.0, 21.82], [0.18, 2.1, 21.38], [0.27, 5.94, 21.65], [0.51, 0.35, 21.71], [1.63, 5.99, 22.93], [4.16, 2.25, 22.45], [2.68, 0.74, 24.07], [4.26, 5.94, 22.89], [2.49, 13.48, 25.57], [1.07, 14.71, 24.64], [1.1, 3.67, 25.83], [3.58, 5.24, 24.39], [3.76, 2.13, 24.12], [2.76, 3.61, 24.32], [5.2, 2.17, 25.13], [5.13, 5.09, 25.26], [4.25, 9.92, 6.85], [4.49, 13.38, 7.01], [3.12, 7.82, 7.91], [5.31, 7.69, 7.92], [5.31, 11.5, 7.75], [3.2, 13.56, 8.35], [3.19, 9.63, 8.31], [3.25, 11.66, 8.46], [4.64, 9.46, 9.39], [1.74, 13.78, 9.37], [4.51, 13.9, 9.58], [1.91, 9.63, 9.57], [0.56, 11.65, 10.58], [2.8, 11.49, 10.88], [2.79, 7.73, 10.88], [0.38, 9.72, 10.79], [0.44, 13.52, 10.79], [0.57, 7.86, 11.12], [2.0, 13.43, 12.0], [4.46, 9.96, 12.11], [1.77, 9.95, 12.2], [4.69, 13.46, 12.31], [3.23, 7.86, 13.28], [0.14, 7.64, 13.49], [0.17, 11.43, 13.49], [3.13, 13.51, 13.49], [3.1, 9.71, 13.49], [3.26, 11.65, 13.71], [4.65, 9.66, 14.68], [1.78, 13.76, 14.77], [4.48, 13.76, 14.9], [1.96, 9.66, 14.98], [0.57, 11.65, 15.96], [2.87, 11.43, 16.17], [2.83, 7.64, 16.17], [0.4, 9.71, 16.17], [0.44, 13.51, 16.17], [0.53, 7.86, 16.38], [2.0, 13.46, 17.36], [4.44, 9.96, 17.44], [1.75, 9.96, 17.57], [4.69, 13.46, 17.66], [3.23, 7.86, 18.63], [0.14, 7.64, 18.85], [0.17, 11.43, 18.85], [3.13, 13.51, 18.85], [3.1, 9.71, 18.85], [3.26, 11.65, 19.06], [4.68, 9.65, 19.88], [1.89, 13.6, 20.26], [4.58, 13.72, 20.2], [1.97, 9.76, 20.39], [0.57, 11.58, 21.46], [2.79, 11.61, 21.36], [2.87, 7.6, 21.82], [0.26, 9.69, 21.38], [0.34, 13.53, 21.65], [0.58, 7.94, 21.71], [1.71, 13.58, 22.93], [4.23, 9.84, 22.45], [2.75, 8.34, 24.07], [4.34, 13.53, 22.89], [2.42, 5.89, 25.57], [1.0, 7.11, 24.64], [1.18, 11.27, 25.83], [3.65, 12.84, 24.39], [3.84, 9.72, 24.12], [2.83, 11.2, 24.32], [5.27, 9.77, 25.13], [5.2, 12.68, 25.26], [1.18, 12.08, 50.75], [0.29, 13.61, 49.16], [1.18, 12.08, 47.57], [0.27, 13.62, 44.54], [1.16, 12.09, 42.95], [0.27, 13.61, 41.36], [1.16, 12.1, 38.21], [0.27, 13.62, 36.62], [1.16, 12.1, 35.04], [0.25, 13.63, 32.0], [1.14, 12.11, 30.41], [0.25, 13.63, 28.83], [1.15, 9.05, 50.75], [0.26, 10.57, 49.16], [1.15, 9.05, 47.57], [0.24, 10.58, 44.54], [1.13, 9.06, 42.95], [0.24, 10.58, 41.36], [1.13, 9.06, 38.21], [0.24, 10.58, 36.62], [1.13, 9.06, 35.04], [0.22, 10.59, 32.0], [1.11, 9.07, 30.41], [0.22, 10.59, 28.83], [3.86, 10.56, 50.75], [2.97, 12.09, 49.16], [3.86, 10.56, 47.57], [2.95, 12.1, 44.54], [3.84, 10.58, 42.95], [2.95, 12.1, 41.36], [3.83, 10.58, 38.21], [2.94, 12.1, 36.62], [3.83, 10.58, 35.04], [2.93, 12.11, 32.0], [3.82, 10.59, 30.41], [2.93, 12.11, 28.83], [1.12, 6.01, 50.75], [0.23, 7.53, 49.16], [1.12, 6.01, 47.57], [0.21, 7.54, 44.54], [1.1, 6.02, 42.95], [0.22, 7.54, 41.36], [1.1, 6.02, 38.21], [0.21, 7.55, 36.62], [1.1, 6.02, 35.04], [0.19, 7.56, 32.0], [1.08, 6.04, 30.41], [0.19, 7.56, 28.83], [3.83, 7.53, 50.75], [2.94, 9.05, 49.16], [3.83, 7.53, 47.57], [2.92, 9.06, 44.54], [3.81, 7.54, 42.95], [2.92, 9.06, 41.36], [3.81, 7.54, 38.21], [2.92, 9.06, 36.62], [3.81, 7.54, 35.04], [2.9, 9.08, 32.0], [3.79, 7.56, 30.41], [2.9, 9.08, 28.83], [1.09, 2.97, 50.75], [0.2, 4.49, 49.16], [1.09, 2.97, 47.57], [0.18, 4.5, 44.54], [1.08, 2.98, 42.95], [0.19, 4.5, 41.36], [1.07, 2.99, 38.21], [0.18, 4.51, 36.62], [1.07, 2.99, 35.04], [0.16, 4.52, 32.0], [1.05, 3.0, 30.41], [0.16, 4.52, 28.83], [3.8, 4.49, 50.75], [2.91, 6.01, 49.16], [3.8, 4.49, 47.57], [2.89, 6.02, 44.54], [3.78, 4.5, 42.95], [2.89, 6.02, 41.36], [3.78, 4.5, 38.21], [2.89, 6.03, 36.62], [3.78, 4.5, 35.04], [2.87, 6.04, 32.0], [3.76, 4.52, 30.41], [2.87, 6.04, 28.83], [1.21, 15.12, 50.75], [0.17, 1.46, 49.16], [1.21, 15.12, 47.57], [0.16, 1.47, 44.54], [1.19, 15.13, 42.95], [0.16, 1.47, 41.36], [1.18, 15.13, 38.21], [0.15, 1.47, 36.62], [1.18, 15.14, 35.04], [0.13, 1.48, 32.0], [1.17, 15.15, 30.41], [0.13, 1.48, 28.83], [3.77, 1.45, 50.75], [2.88, 2.98, 49.16], [3.77, 1.45, 47.57], [2.86, 2.99, 44.54], [3.75, 1.46, 42.95], [2.87, 2.98, 41.36], [3.75, 1.47, 38.21], [2.86, 2.99, 36.62], [3.75, 1.47, 35.04], [2.84, 3.0, 32.0], [3.73, 1.48, 30.41], [2.84, 3.0, 28.83], [3.89, 13.6, 50.75], [3.0, 15.13, 49.16], [3.89, 13.6, 47.57], [2.98, 15.13, 44.54], [3.87, 13.61, 42.95], [2.98, 15.13, 41.36], [3.86, 13.62, 38.21], [2.97, 15.14, 36.62], [3.86, 13.62, 35.04], [2.96, 15.15, 32.0], [3.85, 13.63, 30.41], [2.96, 15.15, 28.83]], "relaxed_positions_A": [[4.18, 2.32, 6.85], [4.41, 5.78, 7.01], [3.05, 0.22, 7.91], [5.23, 0.1, 7.92], [5.24, 3.9, 7.75], [3.13, 5.96, 8.35], [3.12, 2.04, 8.31], [3.18, 4.07, 8.46], [4.57, 1.87, 9.39], [1.67, 6.19, 9.37], [4.43, 6.3, 9.58], [1.84, 2.04, 9.57], [0.49, 4.06, 10.58], [2.72, 3.9, 10.88], [2.72, 0.14, 10.88], [0.31, 2.13, 10.79], [0.37, 5.93, 10.79], [0.5, 0.27, 11.12], [1.93, 5.84, 12.0], [4.39, 2.37, 12.11], [1.7, 2.36, 12.2], [4.62, 5.86, 12.31], [3.15, 0.26, 13.28], [0.06, 0.04, 13.49], [0.1, 3.84, 13.49], [3.06, 5.91, 13.49], [3.02, 2.12, 13.49], [3.19, 4.06, 13.71], [4.58, 2.07, 14.68], [1.71, 6.17, 14.77], [4.41, 6.17, 14.9], [1.89, 2.07, 14.98], [0.5, 4.06, 15.96], [2.79, 3.84, 16.17], [2.76, 0.04, 16.17], [0.33, 2.12, 16.17], [0.37, 5.91, 16.17], [0.46, 0.26, 16.38], [1.92, 5.86, 17.36], [4.37, 2.37, 17.44], [1.68, 2.37, 17.57], [4.62, 5.86, 17.66], [3.15, 0.26, 18.63], [0.06, 0.04, 18.85], [0.1, 3.84, 18.85], [3.06, 5.91, 18.85], [3.02, 2.12, 18.85], [3.19, 4.06, 19.06], [4.61, 2.06, 19.88], [1.82, 6.0, 20.26], [4.51, 6.13, 20.2], [1.89, 2.17, 20.39], [0.49, 3.99, 21.47], [2.72, 4.02, 21.36], [2.79, 0.0, 21.83], [0.19, 2.1, 21.38], [0.27, 5.94, 21.65], [0.51, 0.35, 21.71], [1.63, 5.99, 22.94], [4.15, 2.24, 22.43], [2.66, 0.75, 24.07], [4.27, 5.95, 22.89], [2.51, 13.49, 25.58], [1.07, 14.71, 24.67], [1.1, 3.66, 25.79], [3.58, 5.25, 24.39], [3.75, 2.13, 24.1], [2.77, 3.62, 24.28], [5.18, 2.15, 25.11], [5.12, 5.1, 25.27], [4.25, 9.92, 6.85], [4.49, 13.38, 7.01], [3.12, 7.82, 7.91], [5.31, 7.69, 7.92], [5.31, 11.5, 7.75], [3.2, 13.56, 8.35], [3.19, 9.63, 8.31], [3.25, 11.66, 8.46], [4.64, 9.46, 9.39], [1.74, 13.78, 9.37], [4.51, 13.9, 9.58], [1.91, 9.63, 9.57], [0.56, 11.65, 10.58], [2.8, 11.49, 10.88], [2.79, 7.73, 10.88], [0.38, 9.72, 10.79], [0.44, 13.52, 10.79], [0.57, 7.86, 11.12], [2.0, 13.43, 12.0], [4.46, 9.96, 12.11], [1.77, 9.95, 12.2], [4.69, 13.46, 12.31], [3.23, 7.86, 13.28], [0.14, 7.64, 13.49], [0.17, 11.43, 13.49], [3.13, 13.51, 13.49], [3.1, 9.71, 13.49], [3.26, 11.65, 13.71], [4.65, 9.66, 14.68], [1.78, 13.76, 14.77], [4.48, 13.76, 14.9], [1.96, 9.66, 14.98], [0.57, 11.65, 15.96], [2.87, 11.43, 16.17], [2.83, 7.64, 16.17], [0.4, 9.71, 16.17], [0.44, 13.51, 16.17], [0.53, 7.86, 16.38], [2.0, 13.46, 17.36], [4.44, 9.96, 17.44], [1.75, 9.96, 17.57], [4.69, 13.46, 17.66], [3.23, 7.86, 18.63], [0.14, 7.64, 18.85], [0.17, 11.43, 18.85], [3.13, 13.51, 18.85], [3.1, 9.71, 18.85], [3.26, 11.65, 19.06], [4.68, 9.65, 19.88], [1.9, 13.6, 20.27], [4.58, 13.72, 20.2], [1.97, 9.76, 20.39], [0.57, 11.58, 21.47], [2.79, 11.61, 21.36], [2.87, 7.6, 21.83], [0.26, 9.69, 21.38], [0.34, 13.54, 21.65], [0.58, 7.94, 21.71], [1.7, 13.59, 22.94], [4.23, 9.83, 22.44], [2.74, 8.34, 24.08], [4.34, 13.54, 22.9], [2.42, 5.89, 25.58], [0.99, 7.12, 24.66], [1.19, 11.25, 25.79], [3.66, 12.85, 24.39], [3.84, 9.72, 24.11], [2.86, 11.21, 24.27], [5.27, 9.75, 25.12], [5.2, 12.68, 25.27], [1.17, 12.09, 50.82], [0.28, 13.61, 49.23], [1.17, 12.09, 47.64], [0.27, 13.62, 44.6], [1.16, 12.1, 43.02], [0.27, 13.62, 41.43], [1.15, 12.1, 38.28], [0.26, 13.63, 36.69], [1.15, 12.1, 35.1], [0.25, 13.64, 31.97], [1.14, 12.11, 30.39], [0.25, 13.63, 28.78], [1.14, 9.05, 50.82], [0.25, 10.58, 49.23], [1.14, 9.05, 47.64], [0.24, 10.58, 44.6], [1.13, 9.06, 43.02], [0.24, 10.58, 41.43], [1.12, 9.07, 38.28], [0.23, 10.59, 36.69], [1.12, 9.07, 35.1], [0.22, 10.6, 31.99], [1.11, 9.07, 30.4], [0.2, 10.59, 28.83], [3.85, 10.57, 50.82], [2.96, 12.09, 49.23], [3.85, 10.57, 47.64], [2.95, 12.1, 44.6], [3.84, 10.58, 43.02], [2.95, 12.1, 41.43], [3.83, 10.58, 38.28], [2.94, 12.11, 36.69], [3.83, 10.59, 35.1], [2.92, 12.13, 31.98], [3.81, 10.59, 30.41], [2.93, 12.11, 28.8], [1.11, 6.02, 50.82], [0.22, 7.54, 49.23], [1.11, 6.01, 47.64], [0.21, 7.55, 44.6], [1.1, 6.03, 43.02], [0.21, 7.55, 41.43], [1.09, 6.03, 38.28], [0.2, 7.55, 36.69], [1.09, 6.03, 35.1], [0.19, 7.56, 31.99], [1.08, 6.04, 30.41], [0.19, 7.56, 28.81], [3.82, 7.53, 50.82], [2.93, 9.06, 49.23], [3.82, 7.53, 47.64], [2.92, 9.07, 44.6], [3.81, 7.54, 43.02], [2.92, 9.07, 41.43], [3.8, 7.55, 38.28], [2.91, 9.07, 36.69], [3.8, 7.55, 35.1], [2.89, 9.08, 31.99], [3.79, 7.55, 30.4], [2.9, 9.07, 28.81], [1.08, 2.98, 50.82], [0.2, 4.5, 49.23], [1.08, 2.98, 47.64], [0.18, 4.51, 44.6], [1.07, 2.99, 43.02], [0.18, 4.51, 41.43], [1.06, 2.99, 38.28], [0.17, 4.51, 36.69], [1.06, 2.99, 35.1], [0.17, 4.52, 31.99], [1.06, 3.0, 30.4], [0.16, 4.53, 28.83], [3.79, 4.5, 50.82], [2.9, 6.02, 49.23], [3.79, 4.5, 47.64], [2.89, 6.03, 44.6], [3.78, 4.51, 43.02], [2.89, 6.03, 41.43], [3.77, 4.51, 38.28], [2.88, 6.03, 36.69], [3.77, 4.51, 35.1], [2.87, 6.04, 32.0], [3.76, 4.52, 30.41], [2.87, 6.04, 28.81], [1.2, 15.13, 50.82], [0.17, 1.46, 49.23], [1.2, 15.13, 47.64], [0.15, 1.47, 44.6], [1.19, 15.14, 43.02], [0.15, 1.47, 41.43], [1.18, 15.14, 38.28], [0.14, 1.48, 36.69], [1.18, 15.14, 35.1], [0.14, 1.48, 31.98], [1.18, 15.15, 30.38], [0.14, 1.49, 28.79], [3.76, 1.46, 50.82], [2.87, 2.98, 49.23], [3.76, 1.46, 47.64], [2.86, 2.99, 44.6], [3.75, 1.47, 43.02], [2.86, 2.99, 41.43], [3.74, 1.47, 38.28], [2.85, 3.0, 36.69], [3.74, 1.47, 35.1], [2.84, 2.99, 31.99], [3.74, 1.48, 30.39], [2.85, 3.01, 28.81], [3.88, 13.61, 50.82], [2.99, 15.13, 49.23], [3.88, 13.61, 47.64], [2.97, 15.14, 44.6], [3.87, 13.62, 43.02], [2.98, 15.14, 41.43], [3.86, 13.62, 38.28], [2.97, 15.14, 36.69], [3.86, 13.62, 35.1], [2.96, 15.15, 31.97], [3.85, 13.63, 30.38], [2.97, 15.16, 28.79]], "largest_force_eV_per_A": 0.057}, "notes_on_the_results": {"warnings": ["BiAlO₃'s bare levels, and so the dipole, are those of its partly filled plane, and may be far from a real surface's. So may the line-up, where the crystals hardly bond.", "The joined cell has rearranged, moving an atom of O in BiAlO₃ by 2.3 Å, and another search could end elsewhere.", "Alone, the slab of BiAlO₃ has rearranged, moving an atom of O by 2.3 Å, much as in the joined cell. Its bare levels are that slab's, and the work is measured against it.", "The comparison with measurements had each search's own bare slabs and joined cell, so it doesn't test a work that is found this way.", "The comparison with measurements had no search of the whole zone, and took every spin–orbit shift from r²SCAN, so it doesn't test how the edges of BiAlO₃ are found here."]}, "run_times": ["structure search with the learned potential PET-MAD and D3 (260 atoms): 1,475 s on 16 vCPUs (AMD EPYC).", "r²SCAN+rVV10 potentials and edges of a bulk crystal in our DFT code, 2 runs (6 to 10 atoms): 5 s each on 16 vCPUs (AMD EPYC, Intel Xeon).", "HSE06 band edges of a bulk crystal in our DFT code, 2 runs (6 to 10 atoms): 6 to 10 s each on 16 vCPUs (AMD EPYC).", "r²SCAN+rVV10 relaxation of a slab in our DFT code, 7 runs (120 to 260 atoms): 100 to 2,305 s each on 16 vCPUs (AMD EPYC, Intel Xeon).", "r²SCAN+rVV10 single point of a slab in our DFT code, 7 runs (120 to 260 atoms): 77 to 563 s each on 16 vCPUs (AMD EPYC, Intel Xeon).", "r²SCAN+rVV10 single point of the table's slab in our DFT code (140 atoms): 119 s on 16 vCPUs (Intel Xeon).", "r²SCAN+rVV10 single point of a slab in our DFT code, 2 runs (260 atoms): 305 to 377 s each on 32 vCPUs (Intel Xeon).", "r²SCAN+rVV10 single point of a slab in our DFT code, 2 runs (120 to 140 atoms): 82 to 124 s each on 16 vCPUs (AMD EPYC, Intel Xeon).", "potentials and band edges of a bulk crystal in our DFT code, in r²SCAN+rVV10, 2 runs (6 to 10 atoms): 8 to 9 s each on 16 vCPUs (AMD EPYC, Intel Xeon).", "search of a film's placings with the learned potential PET-MAD and D3 (260 atoms): 129 s on 16 vCPUs (Intel Xeon).", "r²SCAN+rVV10 relaxation of a slab in our DFT code (260 atoms): 436 s on 32 vCPUs (Intel Xeon).", "HSE06 band edges of BiAlO₃, at listed points and over the zone, in our DFT code (10 atoms): 27 s on 16 vCPUs (AMD EPYC).", "HSE06 band edges of BiAlO₃ over the zone, without and with spin–orbit coupling, each started from r²SCAN, in our DFT code (10 atoms): 549 s on 16 vCPUs (Intel Xeon).", "HSE06 band edges of MoS₂, at listed points and over the zone, in our DFT code (6 atoms): 10 s on 16 vCPUs (AMD EPYC)."]}